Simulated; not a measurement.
{"title": "Ordered monolayers of R–PO(OH)₂ (R = 12,12,12-trifluorododecyl) on bare RuAl(110)", "method": "Plane-wave PAW DFT in VASP 6.6.1, at 0 K with no vibrations. rev-vdW-DF2 relaxed the structures, and r²SCAN+rVV10, optB88-vdW and BEEF-vdW are single points on those. The three vdW-DFs use VASP's recommended PAW datasets at 500 eV, and r²SCAN+rVV10 harder ones at 600 eV. The single points have real-space projectors, a dipole correction and on a metal a finer mesh of k-points than the relaxations. Smearing is Gaussian, of 0.15 eV on a metal and otherwise 0.03, and energies are extrapolated to none. At each density, rigid molecules with extended chains were packed from random starts, the learned potential PET-MAD-S with D3 relaxed and varied the best of those, and DFT relaxed the lowest few. The free molecule is the lowest of up to four conformers, with its chain extended. A second search on the potential began from the lowest arrangements of the heads and their protons that it had found with ethyl tails. Where a layer seemed to lie too high it had a further start, which was built from a like layer with another tail or on a like face, or came from a longer search on the potential.", "known_errors": "This kind of calculation missed our marks against measured monolayers, each of which was compared at its measured density, or else at the one with the lowest energy per molecule. For 33 layers the change of work function was off by 0.5 to 0.6 eV (69 to 87%, by the functional), mostly too negative, which is about as poor as guessing one value. Only 8 of those were measured from a clean face, and there rev-vdW-DF2 was off by 0.4 eV (56%). The tilts of 22 were off by 23° (109%), mostly too large. The thicknesses of 13 were off by 18%, and the densities of 18 by 19%, both mostly too small. The energies are unchecked. A second, harder search of 55 random layers found a packing over 0.1 eV lower for 3 of them, by up to 0.3 eV (16%). It moved their changes of work function, which depend strongly on the packing, by about 0.14 eV (12%) on average, and by up to 1.6 eV. Finer k-points moved 16 layers' energies by at most 0.02 eV (0.3% on average). The layer is a perfect crystal with at most three molecules in its cell, on a flat face. So small a cell can space the heads unevenly, which overstates a layer's crowding. A real layer has disordered chains, domains and pinholes, and may rebuild the face, as thiolates do on Cu, Ag and Au by binding adatoms. The search started from the stated form of the head, with acidic protons free to move, so another form may be lower. No barrier to forming the layer, or to its falling apart, was calculated. The energies leave out the entropy that a gas loses on binding, and any solvent, so they don't by themselves say which density forms. ", "face": {"name": "bare RuAl(110)", "made": "The slab was cut from the bulk crystal, with 4 atomic layers. The lowest 2 are held at the bulk's places. It keeps the lattice constants of r²SCAN+rVV10, and was relaxed again in each layer's own cell.", "caveat": "In r²SCAN+rVV10 this slab is slightly lower with weak magnetic moments, which may be an artefact of the functional."}, "molecule": {"formula": "C₁₂H₂₄F₃O₃P", "smiles": "OP(=O)(O)CCCCCCCCCCCC(F)(F)F", "R": "12,12,12-trifluorododecyl"}, "equation": "R–PO(OH)₂ → RPO₃H* + ½ H₂", "notation": "* marks what is on the face, and a negative energy is downhill from the clean face and the gas. A tilt is from the face's normal, and the thickness runs from the clean face's highest atom to each molecule's highest, both other than H, and is averaged over the cell's molecules. The change of work function is that of the vacuum level over the face, against that under the slab.", "layers": [{"molecules_per_nm²": 3.99, "area_per_molecule_Å²": 25.1, "molecules_in_the_cell": 1, "k_points": "9×9", "energy_of_the_equation_per_molecule_eV": {"rev-vdW-DF2": -2.85, "r²SCAN+rVV10": -2.86, "optB88-vdW": -3.46, "BEEF-vdW": -2.49}, "energy_per_area_in_rev-vdW-DF2_eV_per_nm²": -11.4, "change_of_work_function_eV": {"rev-vdW-DF2": -0.54, "r²SCAN+rVV10": -0.65, "optB88-vdW": -0.52, "BEEF-vdW": -0.47}, "work_function_of_the_clean_slab_eV": {"rev-vdW-DF2": 4.97, "r²SCAN+rVV10": 4.81, "optB88-vdW": 4.92, "BEEF-vdW": 4.91}, "tilt_of_each_tail_degrees": [42], "thickness_Å": 16.0, "gauche_bonds_within_the_cell's_tails": 0, "each_molecule's_bonds_to_the_face_Å": ["O–Al 1.90, O–Al 1.93"], "packings_relaxed_with_the_potential": 240, "DFT's_other_packings_above_it_eV_per_molecule": [0.06, 0.1, 0.1]}, {"molecules_per_nm²": 3.19, "area_per_molecule_Å²": 31.3, "molecules_in_the_cell": 2, "k_points": "4×8", "energy_of_the_equation_per_molecule_eV": {"rev-vdW-DF2": -2.94, "r²SCAN+rVV10": -3.05, "optB88-vdW": -3.51, "BEEF-vdW": -2.42}, "energy_per_area_in_rev-vdW-DF2_eV_per_nm²": -9.4, "change_of_work_function_eV": {"rev-vdW-DF2": -0.77, "r²SCAN+rVV10": -0.78, "optB88-vdW": -0.74, "BEEF-vdW": -0.66}, "work_function_of_the_clean_slab_eV": {"rev-vdW-DF2": 4.97, "r²SCAN+rVV10": 4.82, "optB88-vdW": 4.92, "BEEF-vdW": 4.91}, "tilt_of_each_tail_degrees": [56, 56], "thickness_Å": 13.0, "gauche_bonds_within_the_cell's_tails": 0, "each_molecule's_bonds_to_the_face_Å": ["O–Al 1.88, O–Al 1.89", "O–Ru 2.23, O–Ru 2.24"], "packings_relaxed_with_the_potential": 236, "DFT's_other_packings_above_it_eV_per_molecule": [0.01, 0.13, 0.15]}], "between_the_densities": {"molecules_per_nm²_with_the_lowest_energy_per_molecule": {"rev-vdW-DF2": 3.19, "r²SCAN+rVV10": 3.19, "optB88-vdW": 3.19, "BEEF-vdW": 3.99}, "one_density_is_within_0.05_eV_of_the_lowest_in_every_method": false, "energy_of_each_added_molecule_eV": {"from 3.19 to 3.99 per nm²": {"rev-vdW-DF2": -2.5, "r²SCAN+rVV10": -2.1, "optB88-vdW": -3.3, "BEEF-vdW": -2.7}}, "note": "An added molecule's energy is a small difference between two layers, which magnifies their errors several times."}, "structure_of_one_layer": {"molecules_per_nm²": 3.99, "cell_Å": [[-2.977, 4.21, 0.0], [-2.977, -4.21, 0.0], [0.0, 0.0, 42.0]], "atoms_Å": ["Ru -2.98 2.10 1.00 held", "Al -4.47 0.00 1.00 held", "Ru 0.00 0.00 3.10 held", "Al -1.49 -2.10 3.10 held", "Ru -2.97 -2.08 5.27", "Al -1.49 0.03 5.10", "Ru -2.91 -0.09 7.17", "Al -1.47 2.11 7.58", "Ru -2.98 -2.10 1.00 held", "Al -1.49 0.00 1.00 held", "Ru -2.98 0.00 3.10 held", "Al -1.49 2.10 3.10 held", "Ru -2.98 2.12 5.30", "Al -4.46 0.02 5.15", "Ru -3.04 -4.25 7.16", "Al -1.50 -2.25 7.60", "O -1.69 1.95 9.46", "P -2.95 2.30 10.27", "O -4.26 2.00 9.52", "O -2.89 3.82 10.76", "C -2.93 1.40 11.82", "C -1.66 1.63 12.65", "C -1.57 0.68 13.84", "C -0.20 0.69 14.51", "C -0.14 -0.22 15.74", "C 1.27 -0.34 16.33", "C 1.32 -1.20 17.59", "C 2.72 -1.35 18.17", "C 2.74 -2.15 19.47", "C 4.14 -2.30 20.07", "C 4.08 -2.95 21.46", "C 5.43 -3.08 22.12", "F 5.36 -3.73 23.31", "F 6.33 -3.77 21.34", "F 6.00 -1.85 22.37", "H -2.72 4.49 10.05", "H -3.02 0.33 11.54", "H -3.85 1.66 12.38", "H -0.78 1.48 12.00", "H -1.63 2.68 13.00", "H -2.36 0.93 14.58", "H -1.79 -0.35 13.50", "H 0.07 1.72 14.80", "H 0.56 0.37 13.77", "H -0.50 -1.23 15.46", "H -0.84 0.15 16.51", "H 1.95 -0.76 15.57", "H 1.66 0.67 16.57", "H 0.90 -2.20 17.37", "H 0.65 -0.76 18.36", "H 3.16 -0.35 18.35", "H 3.38 -1.84 17.42", "H 2.30 -3.15 19.30", "H 2.08 -1.66 20.21", "H 4.78 -2.90 19.40", "H 4.61 -1.31 20.16", "H 3.66 -3.97 21.40", "H 3.44 -2.37 22.14"]}, "run_times": ["rev-vdW-DF2 relaxation of a molecule in VASP, with the learned potential PET-MAD-S choosing the steps, 4 runs (43 atoms): 434 to 1,027 s each on 32 vCPUs (AMD EPYC).", "single points of a molecule in VASP, in rev-vdW-DF2, optB88-vdW, BEEF-vdW (43 atoms): 532 s on 32 vCPUs (AMD EPYC).", "single points of a molecule in VASP, in r²SCAN+rVV10 (43 atoms): 418 s on 32 vCPUs (AMD EPYC).", "rev-vdW-DF2 relaxation of a molecule in VASP, with the learned potential PET-MAD-S choosing the steps (2 atoms): 160 s on 8 vCPUs (AMD EPYC).", "single points of a molecule in VASP, in rev-vdW-DF2, optB88-vdW, BEEF-vdW (2 atoms): 206 s on 8 vCPUs (AMD EPYC).", "single points of a molecule in VASP, in r²SCAN+rVV10 (2 atoms): 183 s on 8 vCPUs (AMD EPYC).", "search over packings with the learned potential PET-MAD-S and D3, 6 runs (28 to 58 atoms): 119 to 352 s each on 16 vCPUs (AMD EPYC, Intel Xeon).", "rev-vdW-DF2 relaxation in VASP, with the learned potential PET-MAD-S choosing the steps, 9 runs (58 to 124 atoms): 971 to 7,104 s each on 32 vCPUs (AMD EPYC, Intel Xeon).", "rev-vdW-DF2 relaxation in VASP, with the learned potential PET-MAD-S choosing the steps, 6 runs (16 to 40 atoms): 454 to 2,120 s each on 16 vCPUs (AMD EPYC, Intel Xeon).", "single points in VASP, in rev-vdW-DF2, optB88-vdW, BEEF-vdW, 3 runs (58 to 124 atoms): 1,519 to 6,548 s each on 32 vCPUs (AMD EPYC, Intel Xeon).", "single points in VASP, in rev-vdW-DF2, optB88-vdW, BEEF-vdW, 3 runs (16 to 40 atoms): 1,184 to 2,850 s each on 16 vCPUs (AMD EPYC, Intel Xeon).", "single points in VASP, in r²SCAN+rVV10, 4 runs (16 to 124 atoms): 2,075 to 10,418 s each on 32 vCPUs (AMD EPYC, Intel Xeon).", "single points in VASP, in rev-vdW-DF2, with spin, 2 runs (58 to 124 atoms): 588 to 1,838 s each on 32 vCPUs (Intel Xeon).", "search over packings with the learned potential PET-MAD-S and D3, 6 runs (64 to 124 atoms): 296 to 932 s each on 32 vCPUs (AMD EPYC, Intel Xeon)."]}